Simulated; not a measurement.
{"formula": "Cs3K2CuP2", "space_group": "R-3m", "property": "band gap", "method": {"name": "HSE06, without phonons or spin–orbit coupling, but for the values that name the coupling", "program": "dft", "known_error": "In our tests on 80 compounds of Cu or Ag, HSE06 missed the measured gap by 0.35 eV on average, and was usually too narrow."}, "notes": ["Coordinates of k are in the reciprocal axes of the conventional cell."], "structure": {"cell": {"a": 5.884, "c": 25.954}, "sites": [["Cs", "3a", 0, 0, 0], ["Cs", "6c", 0, 0, 0.1406], ["K", "6c", 0, 0, 0.2862], ["Cu", "3b", 0, 0, 0.5], ["P", "6c", 0, 0, 0.414]], "relaxed_in": "r²SCAN+rVV10", "starting_structure": "a guess, made by putting other elements into another crystal's structure, and relaxing or resizing it with learned potentials"}, "values": {"band_gap_eV": 2.1, "gap_type": "indirect, but nearly direct", "valence_top_at": "zone-boundary point k = (0.5, 0, 0.5)", "conduction_bottom_at": "zone-boundary point k = (0, 0, 1.5)", "least_direct_gap_eV": 2.12, "least_direct_gap_at": "zone-boundary point k = (0, 0, 1.5)", "band_gap_with_spin_orbit_eV": 2.08}, "ground_state": {"method": "r²SCAN+rVV10", "program": "dft", "energy_above_hull_meV_per_atom": 0, "band_gap_eV": 1.54, "magnetic_order": "none"}, "notes_on_the_results": {"notes": ["The gap with spin–orbit coupling is HSE06's, less the 0.02 eV that the coupling takes from the gap in r²SCAN on this structure."]}, "run_times": {"this_property": ["HSE06 single point with band energies (8 atoms, 32 k-points, bands at 1 k-point): 22 s on 16 vCPUs (Intel Xeon).", "r²SCAN single point, 2 runs (8 atoms): 4 s (32 k-points) and 7 s (196 k-points) on 4 vCPUs (Intel Xeon).", "r²SCAN single point with band energies, 2 runs (8 atoms, 32 k-points): 8 s (bands at 40 k-points) and 17 s (bands at 24 k-points) on 4 vCPUs (Intel Xeon).", "r²SCAN+SOC single point with band energies (8 atoms, 32 k-points, with a search for the band edges over many further k-points): 13 s on 16 vCPUs (Intel Xeon).", "Together these used 12 vCPU-minutes.", "Of these, the runs added for a study of the band edges with spin–orbit coupling (methods run: r²SCAN, r²SCAN+SOC) used 5.9 vCPU-minutes.", "A calculation may also rest on runs that weren't added for it."]}}